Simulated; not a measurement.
{"subject": "Diffusion of S along the coincidence interface of Rh(111) with O-terminated α-quartz SiO2(0001)", "series": ["Solutes and the host's own atoms diffusing along the coincidence interface of Rh(111) with O-terminated α-quartz SiO2(0001), in which the moving element changes", "Diffusion of S along interfaces of Rh (fcc), in which the liner or cap changes"], "method": "Plane-wave PAW r²SCAN, at a cutoff of 540 eV, with no spin–orbit coupling, zero-point energy, tunnelling or entropy. The periodic cell has 160 sites and one defect, 9.7 Å from its images. Its size is fixed, as are the atoms at its second interface, 14.8 Å away through the Rh and 11.1 Å on the other side. The perfect crystal's cell has 108 sites, and meshes that are about as dense. A learned potential proposed the defect's forms and the hops between them, some of several atoms at once, from 4.5 Å into the Rh, where heights are negative, to 1.0 Å beyond the interface. The guest wasn't tried on the sites of the SiO2 or inside that, where it may lie lower. An optimiser of ours then relaxed on r²SCAN's forces the forms that might be lowest, and the forms and saddles of the lowest routes, aiming at 0.03 eV/Å, on 6 k-points and with a Gaussian smearing of 0.25 eV. Those runs had no spin. It passed by those of the host's hops that the potential, corrected by the case's DFT results, put about 0.3 eV or more under their route's top. For some lesser hop it found only a path that stays under the route's top, and no saddle. Hops in which atoms pass from site to site in a ring round the cell were left out. Each relaxed hop was traced from end to end, in steps that move no atom by more than about 1 Å, so a short one may have no points but its ends and its top. No frequencies were calculated. Each energy is a single point on 28 k-points, with a search for lower electronic states, extrapolated from a smearing of 0.15 eV. There the program solves a few k-points and interpolates to the rest, and the search's trials take a coarser mesh. The other methods are such single points on r²SCAN's deciding structures, on 28 k-points, scaled to their own volume of Rh: PBEsol (510 eV, lengths × 0.9943) and RPBE (510 eV, lengths × 1.0142). Lengths, charges and moments are r²SCAN's. A route is a chain of hops that carries S on without end, at least partly along the named direction, and its migration barrier is its highest point over that defect's lowest form. A guest and its vacancy or extra atom travel together, within about half the cell's width, so routes on which they part are left out. Each activation energy counts from the lowest state in its own cell, so where the interface binds the mover it can have a higher one than the crystal and still carry more. An activation energy adds the cost of forming that defect from the lowest state of S in the same cell, with the host's atoms taken from or given to the perfect crystal.", "known_errors": "In random cases without a gap, a second search, twice as hard and on another potential, changed the easiest direction's value by 0.03 eV on average (2% of the mean value), and by over 0.1 eV in 4 of 32, and the other direction's by 0.02 eV on average (1% of the mean value), and by over 0.1 eV in 3 of 32. In tests, mostly of metals' grain boundaries, a new search in a cell of about twice the area changed the easiest direction's value by 0.15 eV on average (8% of the mean value), and by over 0.1 eV in 7 of 12, and the other direction's by 0.13 eV on average (6% of the mean value), and by over 0.1 eV in 3 of 11. One ordered boundary or interface at 0 K isn't a real one, which is more disordered and has many routes.", "lab_check": "This sort missed its lab check, of activation energies along wires' interfaces. Differences between liners or caps were off by 0.39 eV, or 128% of their measured size. Real liners and caps are often amorphous, and ours are crystals.", "clean_interface": {"method": "r²SCAN", "surface_cells_of_wire_and_partner": [13, 4], "angle_between_their_shortest_lattice_vectors_deg": 13.9, "wire_strain_percent": 0, "partner_principal_strains_percent": [-1.5, -1.5], "wire_thickness_A": 14.8, "partner_thickness_A": 11.1, "wire_atoms_in_a_full_layer": 13, "wire_atoms_added_at_the_interface": 1, "wires_outer_layers": [{"atoms": 1, "spacing_from_the_partners_first_layer_A": -0.61}, {"atoms": 13, "spacing_from_the_partners_first_layer_A": 1.71}], "pairs_across_the_interface": {"Rh-O": {"shortest_A": 1.97, "within_2.5_A": {"pairs_per_nm2": 20.9, "mean_A": 2.13}}, "Rh-Si": {"shortest_A": 2.73, "within_3.04_A": {"pairs_per_nm2": 3.7, "mean_A": 2.9}}}, "work_of_parting_one_layer_within_the_wire_J_m2": 4.72, "found_by": "learned potentials' searches over translations and the number of the wire's atoms, with the lowest forms relaxed in r²SCAN. The orientation and termination were chosen, and the interface was kept sharp."}, "in_the_perfect_crystal": [{"defect": "S on a site", "searched": {"PET-MAD": {"starts": 5, "forms": 1}, "r²SCAN": {"forms": 1}}, "forms": [{"form": "A", "S": {"neighbours_A": {"Rh": [2.34, 2.34, 2.34, 2.34]}, "next_atom_beyond_those_A": 2.76, "Voronoi_volume_A3": 13.6, "from_the_nearest_Rh_site_A": 0.58, "Bader_charge_e": -0.33}, "over_the_lowest_form_eV": {"r²SCAN": 0.0}}], "lowest_form_over_the_lowest_state_of_S_here_eV": {"r²SCAN": 0.0, "PBEsol": 0.0, "RPBE": 0.0}}, {"defect": "S in place of Rh, with one Rh vacancy", "searched": {"PET-MAD": {"starts": 20, "forms": 13, "paths": 156}, "r²SCAN": {"forms": 2, "paths": 9}}, "forms": [{"form": "A", "S": {"neighbours_A": {"Rh": [2.31, 2.31, 2.32, 2.32]}, "next_atom_beyond_those_A": 2.85, "Voronoi_volume_A3": 15.9, "from_the_nearest_Rh_site_A": 0.9, "Bader_charge_e": -0.32}, "emptiest_Rh_site_before_it_was_emptied": {"neighbours_A": {"Rh": [2.69, 2.69, 2.69, 2.69, 2.69, 2.69, 2.69, 2.69, 2.69, 2.69, 2.69, 2.69]}, "next_atom_beyond_those_A": 3.8, "Voronoi_volume_A3": 13.7}, "nearest_atom_to_that_site_now_A": 1.79, "S_to_that_A": 1.79, "over_the_lowest_form_eV": {"r²SCAN": 0.0}}, {"form": "B", "S": {"neighbours_A": {"Rh": [2.29, 2.3, 2.43, 2.45]}, "next_atom_beyond_those_A": 2.74, "Voronoi_volume_A3": 14.9, "from_the_nearest_Rh_site_A": 0.53, "Bader_charge_e": -0.34}, "emptiest_Rh_site_before_it_was_emptied": {"neighbours_A": {"Rh": [2.69, 2.69, 2.69, 2.69, 2.69, 2.69, 2.69, 2.69, 2.69, 2.69, 2.69, 2.69]}, "next_atom_beyond_those_A": 3.8, "Voronoi_volume_A3": 13.7}, "nearest_atom_to_that_site_now_A": 2.56, "S_to_that_A": 2.56, "over_the_lowest_form_eV": {"r²SCAN": 0.26}}], "lowest_form_over_the_lowest_state_of_S_here_eV": {"r²SCAN": 1.12, "PBEsol": 1.4, "RPBE": 1.12}, "main_hops": [{"hop": 1, "between_forms": ["B", "A"], "atoms_that_move_A": [["S", 1.69]], "S_at_the_top": {"neighbours_A": {"Rh": [2.27, 2.32, 2.45, 2.57, 2.66, 2.82, 2.86]}, "next_atom_beyond_those_A": 2.94, "Voronoi_volume_A3": 15.0, "Bader_charge_e": -0.35}, "top_over_its_two_ends_eV": {"r²SCAN": [0.0, 0.26]}, "top_over_the_lowest_form_eV": {"r²SCAN": 0.26}}, {"hop": 2, "between_forms": ["B", "A"], "atoms_that_move_A": [["Rh", 2.6]], "Rh_at_the_top": {"neighbours_A": {"S": [2.23], "Rh": [2.47, 2.56, 2.64, 2.64, 2.84]}, "next_atom_beyond_those_A": 3.09, "Voronoi_volume_A3": 17.2, "Bader_charge_e": 0.13}, "top_over_its_two_ends_eV": {"r²SCAN": [0.79, 1.05]}, "top_over_the_lowest_form_eV": {"r²SCAN": 1.05}}], "lowest_route_in_any_direction": {"hops_in_a_repeat": 6, "repeat_A": 2.69, "highest_hop": 2, "migration_barrier_eV": {"r²SCAN": 1.05, "PBEsol": 1.11, "RPBE": 0.96}}}, {"defect": "S as an interstitial, or on a site beside an interstitial Rh atom", "searched": {"PET-MAD": {"starts": 45, "forms": 3, "paths": 24}, "r²SCAN": {"forms": 2, "paths": 1}}, "forms": [{"form": "A", "S": {"neighbours_A": {"Rh": [2.13, 2.13, 2.13, 2.13, 2.13, 2.13]}, "next_atom_beyond_those_A": 3.34, "Voronoi_volume_A3": 9.7, "from_the_nearest_Rh_site_A": 1.9, "Bader_charge_e": -0.2}, "over_the_lowest_form_eV": {"r²SCAN": 0.0}}, {"form": "B", "S": {"neighbours_A": {"Rh": [2.04, 2.04, 2.04, 2.04]}, "next_atom_beyond_those_A": 3.17, "Voronoi_volume_A3": 11.7, "from_the_nearest_Rh_site_A": 1.64, "Bader_charge_e": -0.05}, "over_the_lowest_form_eV": {"r²SCAN": 1.39}}], "lowest_form_over_the_lowest_state_of_S_here_eV": {"r²SCAN": 0.86, "PBEsol": 1.03, "RPBE": 0.73}, "main_hops": [{"hop": 1, "between_forms": ["B", "A"], "atoms_that_move_A": [["S", 1.64]], "S_at_the_top": {"neighbours_A": {"Rh": [2.01, 2.01, 2.02, 2.27]}, "next_atom_beyond_those_A": 2.66, "Voronoi_volume_A3": 10.9, "Bader_charge_e": -0.14}, "top_over_its_two_ends_eV": {"r²SCAN": [0.48, 1.87]}, "top_over_the_lowest_form_eV": {"r²SCAN": 1.87}}], "lowest_route_in_any_direction": {"hops_in_a_repeat": 2, "repeat_A": 2.69, "highest_hop": 1, "migration_barrier_eV": {"r²SCAN": 1.87, "PBEsol": 1.97, "RPBE": 1.74}}}], "at_the_interface": [{"defect": "S on a site", "searched": {"PET-MAD": {"starts": 42, "forms": 27}, "r²SCAN": {"forms": 1}}, "forms": [{"form": "A", "S": {"height_A": -1.17, "neighbours_A": {"Rh": [2.31, 2.33, 2.34, 2.36]}, "next_atom_beyond_those_A": 2.72, "Voronoi_volume_A3": 15.8, "from_the_nearest_Rh_site_A": 0.53, "Bader_charge_e": -0.33}, "host_atoms_well_off_their_sites": 1, "over_the_lowest_form_eV": {"r²SCAN": 0.0}}], "lowest_form_over_the_lowest_state_of_S_here_eV": {"r²SCAN": 0.01, "PBEsol": 0.0, "RPBE": 0.16}}, {"defect": "S in place of Rh, with one Rh vacancy", "searched": {"PET-MAD": {"starts": 292, "forms": 375, "paths": 455}, "r²SCAN": {"forms": 70, "paths": 22, "further_tops_looked_at": 40}}, "forms": [{"form": "A", "S": {"height_A": -1.24, "neighbours_A": {"Rh": [2.3, 2.3, 2.31]}, "next_atom_beyond_those_A": 2.7, "Voronoi_volume_A3": 17.5, "from_the_nearest_Rh_site_A": 0.51, "Bader_charge_e": -0.33}, "emptiest_Rh_site_before_it_was_emptied": {"height_A": -1.03, "neighbours_A": {"O": [2.17, 2.79], "Rh": [2.56, 2.61, 2.63, 2.64, 2.65, 2.68, 2.69, 2.71, 2.79], "Si": [3.04]}, "next_atom_beyond_those_A": 3.39, "Voronoi_volume_A3": 13.6}, "nearest_atom_to_that_site_now_A": 2.34, "S_to_that_A": 2.34, "host_atoms_well_off_their_sites": 1, "over_the_lowest_form_eV": {"r²SCAN": 0.0}}, {"form": "B", "S": {"height_A": -1.39, "neighbours_A": {"Rh": [2.27, 2.35, 2.39, 2.51, 2.56, 2.56]}, "next_atom_beyond_those_A": 2.88, "Voronoi_volume_A3": 14.3, "from_the_nearest_Rh_site_A": 0.48, "Bader_charge_e": -0.29}, "emptiest_Rh_site_before_it_was_emptied": {"height_A": -0.92, "neighbours_A": {"O": [2.27], "Rh": [2.61, 2.65, 2.67, 2.67, 2.68, 2.7, 2.71, 2.73, 2.77]}, "next_atom_beyond_those_A": 3.11, "Voronoi_volume_A3": 14.8}, "nearest_atom_to_that_site_now_A": 2.53, "S_to_that_A": 2.87, "host_atoms_well_off_their_sites": 1, "over_the_lowest_form_eV": {"r²SCAN": 1.32}}, {"form": "C", "S": {"height_A": -1.27, "neighbours_A": {"Rh": [2.23, 2.24, 2.38, 2.58]}, "next_atom_beyond_those_A": 2.82, "Voronoi_volume_A3": 16.7, "from_the_nearest_Rh_site_A": 0.85, "Bader_charge_e": -0.28, "moment_muB": 0.01}, "emptiest_Rh_site_before_it_was_emptied": {"height_A": -0.96, "neighbours_A": {"O": [2.27, 3.02], "Rh": [2.61, 2.63, 2.64, 2.65, 2.66, 2.68, 2.71, 2.72, 2.75]}, "next_atom_beyond_those_A": 3.48, "Voronoi_volume_A3": 14.5}, "nearest_atom_to_that_site_now_A": 1.93, "S_to_that_A": 1.93, "over_the_lowest_form_eV": {"r²SCAN": 1.38}}, {"form": "D", "S": {"height_A": -1.36, "neighbours_A": {"Rh": [2.23, 2.33, 2.34, 2.39, 2.54]}, "next_atom_beyond_those_A": 2.83, "Voronoi_volume_A3": 14.3, "from_the_nearest_Rh_site_A": 0.62, "Bader_charge_e": -0.24, "moment_muB": 0.0}, "emptiest_Rh_site_before_it_was_emptied": {"height_A": -1.01, "neighbours_A": {"O": [2.04]}, "next_atom_beyond_those_A": 2.59, "Voronoi_volume_A3": 13.3}, "nearest_atom_to_that_site_now_A": 2.04, "S_to_that_A": 2.59, "host_atoms_well_off_their_sites": 1, "over_the_lowest_form_eV": {"r²SCAN": 1.41}}, {"form": "E", "S": {"height_A": -0.43, "neighbours_A": {"O": [1.67]}, "next_atom_beyond_those_A": 2.24, "Voronoi_volume_A3": 14.7, "from_the_nearest_Rh_site_A": 0.68, "Bader_charge_e": 0.41}, "emptiest_Rh_site_before_it_was_emptied": {"height_A": -0.96, "neighbours_A": {"O": [2.27, 3.02], "Rh": [2.61, 2.63, 2.64, 2.65, 2.66, 2.68, 2.71, 2.72, 2.75]}, "next_atom_beyond_those_A": 3.48, "Voronoi_volume_A3": 14.5}, "nearest_atom_to_that_site_now_A": 2.32, "S_to_that_A": 2.85, "over_the_lowest_form_eV": {"r²SCAN": 1.62}}], "lowest_form_over_the_lowest_state_of_S_here_eV": {"r²SCAN": 0.0, "PBEsol": 0.05, "RPBE": 0.0}, "main_hops": [{"hop": 1, "between_forms": ["C", "E"], "atoms_that_move_A": [["S", 1.26], ["O", 0.91]], "S_at_the_top": {"height_A": -0.96, "neighbours_A": {"O": [2.2], "Rh": [2.24, 2.32, 2.36]}, "next_atom_beyond_those_A": 2.8, "Voronoi_volume_A3": 15.5, "Bader_charge_e": -0.1, "moment_muB": 0.0}, "top_over_its_two_ends_eV": {"r²SCAN": [0.53, 0.29]}, "top_over_the_lowest_form_eV": {"r²SCAN": 1.91}}, {"hop": 2, "between_forms": ["D", "B"], "atoms_that_move_A": [["Rh", 2.6]], "Rh_at_the_top": {"height_A": -1.01, "neighbours_A": {"O": [1.94], "S": [2.22]}, "next_atom_beyond_those_A": 2.49, "Voronoi_volume_A3": 16.3, "Bader_charge_e": 0.43}, "top_over_its_two_ends_eV": {"r²SCAN": [0.95, 1.05]}, "top_over_the_lowest_form_eV": {"r²SCAN": 2.36}}], "lowest_route_along_[-101]": {"hops_in_a_repeat": 32, "repeat_A": {"[-101]": 6.72, "[1-21]": 6.98}, "highest_hop": 2, "migration_barrier_eV": {"r²SCAN": 2.36, "PBEsol": 2.35, "RPBE": 2.03}}, "lowest_route_along_[1-21]": {"hops_in_a_repeat": 32, "repeat_A": {"[-101]": 6.72, "[1-21]": 6.98}, "highest_hop": 2, "migration_barrier_eV": {"r²SCAN": 2.36, "PBEsol": 2.35, "RPBE": 2.03}}}, {"defect": "S as an interstitial, or on a site beside an interstitial Rh atom", "searched": {"PET-MAD": {"starts": 332, "forms": 197, "paths": 1104}, "r²SCAN": {"forms": 20, "paths": 15, "further_tops_looked_at": 16}}, "forms": [{"form": "A", "S": {"height_A": -1.3, "neighbours_A": {"Rh": [2.13, 2.26, 2.27, 2.31, 2.33]}, "next_atom_beyond_those_A": 2.73, "Voronoi_volume_A3": 12.1, "from_the_nearest_Rh_site_A": 0.63, "Bader_charge_e": -0.28}, "Rh_atom_farthest_off_a_site": {"height_A": 0.35, "neighbours_A": {"O": [2.1, 2.16], "S": [2.13]}, "next_atom_beyond_those_A": 2.46, "Voronoi_volume_A3": 12.9, "from_the_nearest_Rh_site_A": 1.55}, "S_to_that_A": 2.13, "host_atoms_well_off_their_sites": 2, "over_the_lowest_form_eV": {"r²SCAN": 0.0}}, {"form": "B", "S": {"height_A": -1.36, "neighbours_A": {"Rh": [2.12, 2.22, 2.24, 2.3, 2.3]}, "next_atom_beyond_those_A": 2.63, "Voronoi_volume_A3": 11.8, "from_the_nearest_Rh_site_A": 0.77, "Bader_charge_e": -0.28}, "Rh_atom_farthest_off_a_site": {"height_A": 0.22, "neighbours_A": {"O": [2.07, 2.09], "S": [2.12]}, "next_atom_beyond_those_A": 2.47, "Voronoi_volume_A3": 13.0, "from_the_nearest_Rh_site_A": 1.38}, "S_to_that_A": 2.12, "host_atoms_well_off_their_sites": 2, "over_the_lowest_form_eV": {"r²SCAN": 0.03}}, {"form": "C", "S": {"height_A": -1.3, "neighbours_A": {"Rh": [2.1, 2.21, 2.22, 2.24, 2.32]}, "next_atom_beyond_those_A": 2.84, "Voronoi_volume_A3": 11.8, "from_the_nearest_Rh_site_A": 0.81, "Bader_charge_e": -0.25}, "Rh_atom_farthest_off_a_site": {"height_A": 0.24, "neighbours_A": {"O": [2.09, 2.11], "S": [2.1]}, "next_atom_beyond_those_A": 2.45, "Voronoi_volume_A3": 13.1, "from_the_nearest_Rh_site_A": 1.36}, "S_to_that_A": 2.1, "host_atoms_well_off_their_sites": 2, "over_the_lowest_form_eV": {"r²SCAN": 0.03}}, {"form": "D", "S": {"height_A": -1.17, "neighbours_A": {"Rh": [2.16, 2.26, 2.26, 2.33, 2.34]}, "next_atom_beyond_those_A": 2.85, "Voronoi_volume_A3": 12.7, "from_the_nearest_Rh_site_A": 0.66, "Bader_charge_e": -0.31}, "Rh_atom_farthest_off_a_site": {"height_A": 0.33, "neighbours_A": {"O": [2.04, 2.11, 2.41], "S": [2.16], "Rh": [2.44, 2.47]}, "next_atom_beyond_those_A": 3.09, "Voronoi_volume_A3": 11.9, "from_the_nearest_Rh_site_A": 1.56}, "S_to_that_A": 2.16, "host_atoms_well_off_their_sites": 2, "over_the_lowest_form_eV": {"r²SCAN": 0.18}}], "lowest_form_over_the_lowest_state_of_S_here_eV": {"r²SCAN": 0.69, "PBEsol": 0.85, "RPBE": 1.11}, "main_hops": [{"hop": 1, "between_forms": ["one that isn't listed", "one that isn't listed"], "atoms_that_move_A": [["Rh", 1.25], ["S", 1.24], ["Rh", 0.95]], "S_at_the_top": {"height_A": -1.53, "neighbours_A": {"Rh": [2.08, 2.16, 2.17, 2.18, 2.27]}, "next_atom_beyond_those_A": 2.71, "Voronoi_volume_A3": 11.1, "Bader_charge_e": -0.26}, "top_over_the_lowest_form_eV": {"r²SCAN": 0.86}}, {"hop": 2, "between_forms": ["one that isn't listed", "one that isn't listed"], "atoms_that_move_A": [["S", 2.12], ["Rh", 1.71], ["Rh", 1.34], ["O", 1.07]], "S_at_the_top": {"height_A": -1.26, "neighbours_A": {"Rh": [2.14, 2.21, 2.22, 2.23, 2.39]}, "next_atom_beyond_those_A": 2.81, "Voronoi_volume_A3": 12.3, "Bader_charge_e": -0.27}, "top_over_the_lowest_form_eV": {"r²SCAN": 0.86}}, {"hop": 3, "between_forms": ["one that isn't listed", "one that isn't listed"], "atoms_that_move_A": [["Rh", 0.69]], "Rh_at_the_top": {"height_A": 0.12, "neighbours_A": {"O": [2.08], "S": [2.1]}, "next_atom_beyond_those_A": 2.41, "Voronoi_volume_A3": 12.4, "Bader_charge_e": 0.49}, "top_over_the_lowest_form_eV": {"r²SCAN": 0.88}}, {"hop": 4, "between_forms": ["A", "D"], "atoms_that_move_A": [["S", 2.35], ["Rh", 1.59], ["Rh", 1.46], ["O", 1.05]], "S_at_the_top": {"height_A": -1.4, "neighbours_A": {"Rh": [2.16, 2.16, 2.18, 2.22, 2.36]}, "next_atom_beyond_those_A": 2.63, "Voronoi_volume_A3": 11.7, "Bader_charge_e": -0.23}, "top_over_its_two_ends_eV": {"r²SCAN": [0.94, 0.76]}, "top_over_the_lowest_form_eV": {"r²SCAN": 0.94}}], "lowest_route_along_[-101]": {"hops_in_a_repeat": 12, "repeat_A": {"[-101]": 2.69, "[1-21]": 9.31}, "highest_hop": 4, "migration_barrier_eV": {"r²SCAN": 0.94, "PBEsol": 1.12, "RPBE": 0.97}}, "lowest_route_along_[1-21]": {"hops_in_a_repeat": 12, "repeat_A": {"[-101]": 2.69, "[1-21]": 9.31}, "highest_hop": 4, "migration_barrier_eV": {"r²SCAN": 0.94, "PBEsol": 1.12, "RPBE": 0.97}}}], "result": {"in the perfect crystal": {"carried_in_r²SCAN_by": "S in place of Rh, with one Rh vacancy", "activation_energy_eV": {"r²SCAN": 2.17, "PBEsol": 2.51, "RPBE": 2.08}}, "along [-101]": {"carried_in_r²SCAN_by": "S as an interstitial, or on a site beside an interstitial Rh atom", "activation_energy_eV": {"r²SCAN": 1.63, "PBEsol": 1.97, "RPBE": 2.03}}, "along [1-21]": {"carried_in_r²SCAN_by": "S as an interstitial, or on a site beside an interstitial Rh atom", "activation_energy_eV": {"r²SCAN": 1.63, "PBEsol": 1.97, "RPBE": 2.03}}, "segregation_energy_eV_negative_if_bound": {"r²SCAN": -1.96, "PBEsol": -1.96, "RPBE": -2.07}, "easiest_top_over_the_lowest_state_in_the_perfect_crystal_eV": {"r²SCAN": -0.33, "PBEsol": 0.0, "RPBE": -0.04}, "easiest_direction_less_the_perfect_crystal_eV": {"r²SCAN": -0.55, "PBEsol": -0.54, "RPBE": -0.05}, "agreement": "In r²SCAN and PBEsol the activation energy is lower along the interface. In RPBE the difference is within 0.05 eV of zero. They span 0.50 eV, or 91% of the largest.", "with_the_segregation_energy_counted": {"about": "That difference plus the segregation energy is the change in the activation energy of the flux of S, while it's dilute and in equilibrium with the perfect crystal. A strongly bound one soon fills its sites, and then gains less.", "easiest_direction_less_the_perfect_crystal_eV": {"r²SCAN": -2.5, "PBEsol": -2.5, "RPBE": -2.11}, "agreement": "The methods agree on the sign. In r²SCAN, PBEsol and RPBE that flux has a lower activation energy along the interface. They span 0.39 eV, or 16% of the largest."}, "log10_rates": {"about": "The common logarithm of (kT/h) exp(−E/kT), per second, with that activation energy as E. The prefactor is assumed, and entropies and correlation are left out, so it may be off by a few powers of ten.", "at_100_C": {"easiest direction": {"r²SCAN": -9.1, "PBEsol": -13.7, "RPBE": -14.5, "spread": 5.4}, "perfect crystal": {"r²SCAN": -16.4, "PBEsol": -21.0, "RPBE": -15.2, "spread": 5.8}}, "at_400_C": {"easiest direction": {"r²SCAN": 0.9, "PBEsol": -1.6, "RPBE": -2.1, "spread": 3.0}, "perfect crystal": {"r²SCAN": -3.1, "PBEsol": -5.6, "RPBE": -2.4, "spread": 3.2}}}}, "structures": {"of": "S as an interstitial, or on a site beside an interstitial Rh atom, at the interface, relaxed in r²SCAN", "cell_A": [[9.4058, 2.3273, 0.0], [-6.7184, 6.982, 0.0], [1.2485, 0.1723, 25.9086]], "interface_at_z_A": 12.95, "symbols": "Si Si Si Si O O O O O O O O Rh Rh Rh Rh Rh Rh Rh Rh Rh Rh Rh Rh Rh O O O O O O O O Si Si Si Si O O O O O O O O Si Si Si Si O O O O O O O O Si Si Si Si O O O O O O O O Si Si Si Si O O O O O O O O Rh Rh Rh Rh Rh Rh Rh Rh Rh Rh Rh Rh Rh Rh Rh Rh Rh Rh Rh Rh Rh Rh Rh Rh Rh Rh Rh Rh Rh Rh Rh Rh Rh Rh Rh Rh Rh Rh Rh Rh Rh Rh Rh Rh Rh Rh Rh Rh Rh Rh Rh Rh Rh Rh Rh Rh Rh Rh Rh Rh Rh Rh Rh Rh Rh Rh Rh Rh Rh Rh Rh Rh Rh Rh Rh Rh Rh Rh Rh S", "lowest_form_A": [[6.76, 2.8, 22.11], [3.54, 5.82, 22.06], [2.09, 1.31, 22.21], [-1.37, 5.14, 22.06], [6.55, 1.61, 23.21], [3.37, 4.38, 22.75], [-4.51, 6.91, 23.08], [-1.42, 3.8, 22.94], [-1.53, 6.42, 23.09], [1.36, 2.38, 23.24], [3.61, 6.9, 23.31], [6.4, 4.16, 22.87], [-2.98, 6.44, 24.56], [2.43, 1.87, 24.94], [1.06, 4.14, 24.84], [-0.33, 6.39, 24.82], [5.12, 1.81, 24.82], [3.71, 4.15, 24.73], [2.33, 6.46, 24.86], [1.05, 8.77, 24.84], [6.4, 4.16, 24.82], [5.03, 6.44, 24.83], [3.72, 8.83, 24.82], [-0.25, 1.8, 24.83], [-1.66, 4.07, 24.86], [5.65, 1.37, 14.04], [1.28, 3.98, 13.78], [9.51, 1.74, 14.08], [5.52, 6.09, 13.74], [0.64, 6.49, 14.14], [4.01, 3.28, 13.59], [-3.42, 6.24, 14.76], [8.09, 4.08, 14.0], [1.39, 5.22, 14.83], [4.67, 2.44, 14.82], [-3.41, 4.62, 15.01], [8.99, 3.1, 14.87], [5.65, 3.3, 15.77], [2.87, 5.69, 15.27], [1.01, 1.48, 15.32], [-1.77, 4.54, 15.35], [0.64, 4.82, 16.23], [3.56, 1.74, 15.76], [5.19, 6.42, 16.29], [8.2, 2.64, 16.2], [6.72, 2.68, 16.82], [3.66, 6.04, 16.65], [2.14, 1.48, 16.49], [-0.86, 4.59, 16.74], [-0.45, 8.15, 17.2], [3.58, 4.75, 17.6], [-4.72, 7.08, 17.31], [-1.07, 3.18, 17.45], [-1.34, 5.8, 17.71], [1.94, 2.66, 17.57], [3.07, 7.31, 17.46], [6.7, 3.57, 18.15], [-0.89, 7.2, 18.42], [2.62, 3.8, 18.48], [3.76, 8.51, 18.31], [7.41, 4.92, 18.65], [-2.11, 7.84, 19.26], [1.42, 4.63, 19.15], [9.28, 2.36, 19.02], [6.28, 5.98, 19.01], [0.36, 6.98, 19.42], [3.54, 3.21, 19.64], [4.71, 7.97, 19.49], [-1.05, 2.31, 19.92], [1.06, 5.77, 20.24], [4.38, 2.05, 20.36], [5.68, 6.9, 20.18], [9.12, 3.27, 20.35], [5.81, 2.59, 20.82], [2.37, 6.28, 21.03], [1.19, 1.25, 20.88], [-2.51, 5.32, 20.94], [0.06, 5.18, 21.33], [3.58, 1.58, 21.68], [4.9, 5.97, 21.22], [8.28, 2.62, 21.55], [-2.93, 5.54, 1.04], [2.5, 0.88, 1.05], [1.15, 3.22, 1.11], [-0.22, 5.53, 1.03], [-1.55, 7.85, 1.11], [3.82, 3.21, 1.03], [2.47, 5.53, 1.11], [1.15, 7.88, 1.05], [6.52, 3.22, 1.03], [5.13, 5.54, 1.04], [3.84, 7.87, 1.06], [-0.2, 0.87, 1.1], [-1.57, 3.22, 1.1], [-1.57, 4.76, 3.26], [-2.89, 7.09, 3.28], [2.48, 2.43, 3.25], [1.13, 4.77, 3.27], [-0.22, 7.08, 3.25], [5.17, 2.43, 3.27], [3.82, 4.76, 3.25], [2.47, 7.08, 3.28], [7.84, 2.42, 3.24], [6.51, 4.76, 3.25], [-4.25, 4.77, 3.22], [-5.59, 7.08, 3.25], [-0.21, 2.43, 3.27], [-0.22, 4.0, 5.45], [-1.56, 6.33, 5.46], [3.82, 1.67, 5.46], [2.48, 4.0, 5.45], [1.13, 6.33, 5.46], [6.5, 1.67, 5.45], [5.16, 4.0, 5.44], [3.81, 6.32, 5.45], [2.47, 8.65, 5.46], [7.85, 4.0, 5.45], [-2.91, 4.0, 5.44], [-4.25, 6.32, 5.45], [1.13, 1.67, 5.45], [1.11, 3.25, 7.64], [-0.22, 5.57, 7.65], [-1.56, 7.89, 7.66], [3.81, 3.24, 7.65], [2.47, 5.57, 7.68], [1.13, 7.9, 7.66], [6.5, 3.24, 7.64], [5.16, 5.57, 7.61], [3.81, 7.9, 7.66], [-0.24, 0.92, 7.63], [-1.57, 3.25, 7.64], [-2.9, 5.56, 7.64], [2.46, 0.91, 7.64], [2.44, 2.49, 9.78], [1.12, 4.81, 9.85], [-0.22, 7.13, 9.82], [5.14, 2.46, 9.82], [3.78, 4.8, 9.85], [2.45, 7.13, 9.92], [7.8, 2.44, 9.9], [6.47, 4.75, 9.84], [5.12, 7.12, 9.79], [-5.66, 7.16, 9.82], [-0.28, 2.46, 9.8], [-1.55, 4.76, 9.85], [-2.94, 7.17, 9.85], [3.72, 1.69, 12.01], [2.41, 4.12, 12.03], [1.11, 6.42, 12.06], [6.43, 1.69, 12.05], [5.15, 4.0, 11.95], [3.8, 6.37, 12.03], [2.42, 8.68, 12.06], [7.84, 4.03, 12.03], [-2.89, 3.96, 11.98], [-4.71, 7.04, 13.3], [1.09, 1.83, 11.87], [-0.21, 4.05, 12.05], [-1.53, 6.31, 11.99], [-1.37, 6.45, 14.47], [5.65, 8.4, 11.66]], "top_of_the_easiest_route_A": [[6.76, 2.8, 22.11], [3.54, 5.82, 22.06], [2.09, 1.31, 22.21], [-1.37, 5.14, 22.06], [6.55, 1.61, 23.21], [3.37, 4.38, 22.75], [-4.51, 6.91, 23.08], [-1.42, 3.8, 22.94], [-1.53, 6.42, 23.09], [1.36, 2.38, 23.24], [3.61, 6.9, 23.31], [6.4, 4.16, 22.87], [-2.98, 6.44, 24.56], [2.43, 1.87, 24.94], [1.06, 4.14, 24.84], [-0.33, 6.39, 24.82], [5.12, 1.81, 24.82], [3.71, 4.15, 24.73], [2.33, 6.46, 24.86], [1.05, 8.77, 24.84], [6.4, 4.16, 24.82], [5.03, 6.44, 24.83], [3.72, 8.83, 24.82], [-0.25, 1.8, 24.83], [-1.66, 4.07, 24.86], [5.37, 1.41, 13.92], [1.23, 4.03, 13.83], [9.76, 1.94, 14.07], [5.67, 6.12, 13.8], [0.58, 6.56, 14.15], [4.04, 3.62, 13.72], [-3.43, 6.28, 14.83], [8.1, 4.09, 13.98], [1.34, 5.29, 14.84], [4.59, 2.57, 14.8], [-3.36, 4.66, 15.09], [9.05, 3.18, 14.88], [5.66, 3.26, 15.78], [2.84, 5.81, 15.25], [0.85, 1.73, 15.53], [-1.73, 4.6, 15.43], [0.66, 4.92, 16.28], [3.44, 1.87, 15.72], [5.19, 6.43, 16.32], [8.2, 2.54, 16.11], [6.75, 2.63, 16.79], [3.64, 6.08, 16.65], [2.08, 1.57, 16.55], [-0.83, 4.64, 16.82], [-0.44, 8.12, 17.2], [3.56, 4.75, 17.54], [-4.74, 7.11, 17.27], [-1.03, 3.2, 17.49], [-1.35, 5.8, 17.81], [1.97, 2.65, 17.73], [3.07, 7.33, 17.49], [6.77, 3.55, 18.11], [-0.91, 7.24, 18.47], [2.63, 3.87, 18.53], [3.78, 8.54, 18.3], [7.42, 4.91, 18.65], [-2.15, 7.93, 19.24], [1.42, 4.74, 19.14], [9.3, 2.37, 19.02], [6.26, 5.94, 19.0], [0.31, 7.05, 19.51], [3.57, 3.34, 19.72], [4.76, 7.99, 19.46], [-1.06, 2.3, 19.94], [1.05, 5.83, 20.27], [4.37, 2.11, 20.37], [5.69, 6.89, 20.17], [9.12, 3.27, 20.36], [5.82, 2.61, 20.81], [2.36, 6.32, 21.05], [1.2, 1.26, 20.88], [-2.49, 5.3, 20.91], [0.07, 5.18, 21.35], [3.58, 1.61, 21.68], [4.89, 5.99, 21.21], [8.28, 2.61, 21.56], [-2.94, 5.53, 1.04], [2.5, 0.88, 1.04], [1.14, 3.22, 1.11], [-0.23, 5.52, 1.03], [-1.56, 7.84, 1.11], [3.81, 3.21, 1.03], [2.46, 5.53, 1.11], [1.14, 7.87, 1.04], [6.51, 3.22, 1.03], [5.13, 5.53, 1.04], [3.83, 7.86, 1.06], [-0.2, 0.86, 1.1], [-1.57, 3.21, 1.1], [-1.59, 4.74, 3.26], [-2.9, 7.07, 3.27], [2.46, 2.41, 3.25], [1.11, 4.75, 3.26], [-0.23, 7.06, 3.25], [5.15, 2.41, 3.26], [3.8, 4.74, 3.24], [2.46, 7.06, 3.28], [7.83, 2.41, 3.24], [6.5, 4.74, 3.25], [-4.26, 4.76, 3.22], [-5.6, 7.07, 3.25], [-0.23, 2.42, 3.26], [-0.24, 3.98, 5.44], [-1.58, 6.3, 5.45], [3.79, 1.65, 5.46], [2.44, 3.98, 5.44], [1.11, 6.31, 5.46], [6.48, 1.64, 5.47], [5.13, 3.97, 5.43], [3.79, 6.3, 5.45], [2.44, 8.63, 5.46], [7.82, 3.98, 5.44], [-2.94, 3.97, 5.43], [-4.27, 6.3, 5.44], [1.1, 1.65, 5.44], [1.08, 3.21, 7.64], [-0.24, 5.54, 7.64], [-1.59, 7.86, 7.64], [3.77, 3.21, 7.63], [2.44, 5.54, 7.69], [1.1, 7.87, 7.67], [6.47, 3.22, 7.63], [5.13, 5.53, 7.6], [3.78, 7.86, 7.63], [-0.27, 0.89, 7.62], [-1.59, 3.22, 7.64], [-2.92, 5.54, 7.62], [2.42, 0.87, 7.62], [2.42, 2.44, 9.79], [1.09, 4.78, 9.87], [-0.28, 7.08, 9.83], [5.11, 2.44, 9.78], [3.74, 4.76, 9.83], [2.4, 7.07, 9.88], [7.75, 2.42, 9.89], [6.44, 4.73, 9.84], [5.15, 7.06, 9.77], [-5.64, 7.11, 9.81], [-0.3, 2.42, 9.81], [-1.59, 4.75, 9.86], [-2.94, 7.11, 9.8], [3.69, 1.65, 11.9], [2.33, 4.04, 12.05], [0.99, 6.36, 12.07], [6.34, 1.68, 12.01], [5.07, 3.98, 11.93], [3.78, 6.16, 12.73], [2.25, 8.7, 12.12], [7.78, 4.0, 12.02], [-2.89, 3.94, 11.96], [-4.42, 6.85, 13.14], [1.08, 1.72, 11.9], [-0.29, 4.03, 12.04], [-1.74, 6.3, 12.0], [-1.42, 6.51, 14.5], [4.24, 7.91, 11.55]]}, "run_times": ["search for forms and paths on the learned potential PET-MAD, 48 runs (107 to 161 atoms): 2 to 2,719 s each on 8 vCPUs (AMD EPYC, Intel Xeon).", "search for forms and paths on the learned potential PET-MAD, 3 runs (159 to 161 atoms): 119 to 8,369 s each on 16 vCPUs (AMD EPYC, Intel Xeon).", "r²SCAN relaxations of forms, paths and saddles in the DFT code, 171 runs (159 to 161 atoms): 190 to 12,714 s each on 16 vCPUs (AMD EPYC, Intel Xeon, Intel Xeon 6975P-C).", "r²SCAN single point, with a search for lower electronic states, in the DFT code, 2 runs (108 to 160 atoms): 657 to 1,152 s each on 16 vCPUs (AMD EPYC, Intel Xeon).", "PBEsol stresses of the perfect crystal, for its lattice, in the DFT code (1 atoms): 6 s on 16 vCPUs (AMD EPYC).", "PBEsol single point, with a search for lower electronic states, in the DFT code (160 atoms): 1,601 s on 16 vCPUs (Intel Xeon).", "RPBE stresses of the perfect crystal, for its lattice, in the DFT code (1 atoms): 5 s on 16 vCPUs (AMD EPYC).", "RPBE single point, with a search for lower electronic states, in the DFT code (160 atoms): 652 s on 16 vCPUs (Intel Xeon).", "r²SCAN single point, with a search for lower electronic states, in the DFT code, 23 runs (107 to 161 atoms): 39 to 104 s each on one H100.", "PBEsol single point, with a search for lower electronic states, in the DFT code, 12 runs (107 to 161 atoms): 22 to 37 s each on one H100.", "RPBE single point, with a search for lower electronic states, in the DFT code, 11 runs (107 to 161 atoms): 24 to 35 s each on one H100.", "RPBE single point, with a search for lower electronic states, in the DFT code (160 atoms): 27 s on one H200.", "r²SCAN relaxations of forms, paths and saddles in the DFT code, 19 runs (107 to 109 atoms): 112 to 4,063 s each on 8 vCPUs (AMD EPYC, Intel Xeon).", "r²SCAN single point, with a search for lower electronic states, in the DFT code (108 atoms): 37 s on one H200."]}